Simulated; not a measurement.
{"series": "Single impacts of Cl at 25 eV on bare W(110), along the normal", "what_changes": "the aim", "about": "These values are gathered from the members' own records, and the series may have further members that aren't given here. A pair of members is compared in the methods that have both. The methods disagree on it if two put it in opposite orders, each by more than any stated margin, and it's otherwise too close to tell if one is within that margin. Signs are counted likewise. A percentage is null where the mean size is within the margin. Agreement between methods doesn't show that they're right.", "quantities": [{"quantity": "the share of its energy that the projectile takes away, in %", "methods_and_checks": ["Each value is from one trajectory of a neutral atom into a slab at rest, by Born–Oppenheimer dynamics in VASP in the functional that is named. It hasn't been checked against measurements. The periodic cells are small, which can change what leaves and the damage. Such cells were tested against much larger ones with Ar, on a learned potential. Where either cell lost an atom off its top, both lost as many in about 70%. The counts of broken bonds differed by 28% of their mean. Bonds are judged by distance."], "members": [{"member": "a point 0.1 Å from the highest W atom", "note": "In r²SCAN: The Cl is reflected, and keeps 12.42 eV (49.7% of its energy). Nothing else leaves within 312 fs. No bond is left broken or new.", "r²SCAN": 49.7}, {"member": "point 1 of an evenly scattered sequence", "note": "In r²SCAN: The Cl is reflected, and keeps 14.20 eV (56.8% of its energy). Nothing else leaves within 315 fs. No bond is left broken or new.", "r²SCAN": 56.8}]}, {"quantity": "the projectile's greatest depth beneath the host's highest atom, in Å", "methods_and_checks": ["Each value is from one trajectory of a neutral atom into a slab at rest, by Born–Oppenheimer dynamics in VASP in the functional that is named. It hasn't been checked against measurements."], "members": [{"member": "a point 0.1 Å from the highest W atom", "r²SCAN": -1.39}, {"member": "point 1 of an evenly scattered sequence", "r²SCAN": -1.0}]}, {"quantity": "the greatest kinetic energy of any of the slab's atoms, in eV", "methods_and_checks": ["Each value is from one trajectory of a neutral atom into a slab at rest, by Born–Oppenheimer dynamics in VASP in the functional that is named. It hasn't been checked against measurements."], "members": [{"member": "a point 0.1 Å from the highest W atom", "r²SCAN": 12.0}, {"member": "point 1 of an evenly scattered sequence", "r²SCAN": 7.53}]}, {"quantity": "the potential energy at the step with the greatest force on the projectile, in eV", "methods_and_checks": ["Single points in VASP on structures from one r²SCAN trajectory for each member, counted from the slab at rest and the projectile far away. All the methods share those structures, and what an impact leaves is partly chance, so their agreement doesn't make a jump between members a trend. No such energy has been checked against a measurement."], "members": [{"member": "a point 0.1 Å from the highest W atom", "r²SCAN": 21.59, "r²SCAN+rVV10": 21.39, "PBEsol": 20.79, "RPBE": 22.4}, {"member": "point 1 of an evenly scattered sequence", "r²SCAN": 13.37, "r²SCAN+rVV10": 13.16, "PBEsol": 12.5, "RPBE": 14.22}], "agreement": {"margin": 0.2, "all methods": {"on_each_member's_sign": {"agree": 2, "disagree": 0}, "on_each_pair's_order": {"agree": 1, "disagree": 0}}, "r²SCAN+rVV10 against r²SCAN": {"on_each_member's_sign": {"agree": 2, "disagree": 0}, "on_each_pair's_order": {"agree": 1, "disagree": 0}, "mean_difference": -0.205, "mean_absolute_difference_as_percent_of_the_mean_size": 1.2, "mean_absolute_difference_in_changes_between_members_as_percent_of_their_mean_size": 0.1}, "PBEsol against r²SCAN": {"on_each_member's_sign": {"agree": 2, "disagree": 0}, "on_each_pair's_order": {"agree": 1, "disagree": 0}, "mean_difference": -0.835, "mean_absolute_difference_as_percent_of_the_mean_size": 4.8, "mean_absolute_difference_in_changes_between_members_as_percent_of_their_mean_size": 0.9}, "RPBE against r²SCAN": {"on_each_member's_sign": {"agree": 2, "disagree": 0}, "on_each_pair's_order": {"agree": 1, "disagree": 0}, "mean_difference": 0.83, "mean_absolute_difference_as_percent_of_the_mean_size": 4.7, "mean_absolute_difference_in_changes_between_members_as_percent_of_their_mean_size": 0.5}}}]}